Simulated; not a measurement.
{"formula": "Ca2Zn3In", "space_group": "Cm", "property": "Bader charges", "method": {"name": "r²SCAN, with Bader's analysis of the density", "program": "our DFT code", "known_error": "In our tests on over 100 crystals, our DFT code's and VASP's mean charges of an element differed by 0.01 e in the median, and by about 0.3 e at most, in perchlorates, where our DFT code's match a calculation with all the electrons."}, "notes": ["Sites are numbered by element in the order of the structure's list, and are given only where an element's atoms differ by 0.05 e or more.", "A Bader charge is not an oxidation state: in a salt it's usually smaller, and in an alloy it also counts how the atoms share the space.", "Our own script averages the atoms' charges, and gives any maximum of the density on a bond between two like atoms of a non-metal or metalloid to those atoms.", "Electrons between the atoms, as in an electride, count as an atom's unless the density has a maximum there."], "values": {"mean_charges_e": {"Ca": 1.36, "Zn": -0.63, "In": -0.83}, "charges_of_unlike_sites_e": {"Zn1": -0.6, "Zn2": -0.64, "Zn3": -0.65}, "mean_basin_volumes_Å3": {"Ca": 14.9, "Zn": 24.2, "In": 31.3}}, "structure": {"cell": {"a": 10.709, "b": 4.577, "c": 7.409, "beta": 132.61}, "sites": [["Ca", "2a", 0, 0, 0], ["Ca", "2a", 0.091, 0, 0.5953], ["Zn", "2a", 0.3699, 0, 0.1823], ["Zn", "2a", 0.3948, 0, 0.5985], ["Zn", "2a", 0.7101, 0, 0.0149], ["In", "2a", 0.7088, 0, 0.4044]], "relaxed_in": "r²SCAN", "starting_structure": "a guess, made by putting other elements into another crystal's structure, and relaxing or resizing it with learned potentials"}, "ground_state": {"method": "r²SCAN", "program": "our DFT code", "energy_above_hull_meV_per_atom": 7, "magnetic_order": "none"}, "run_times": {"this_property": ["Our DFT code, r²SCAN single point with Bader charges (6 atoms, 756 k-points): 53 s on 4 vCPUs (AMD EPYC)."]}}